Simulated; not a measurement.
{"material": "Fm-3m Rh(110) on Cmcm InPO₄(112)", "family": "metals on semiconductors and insulators", "design": {"substrate": "InPO4", "film": "Rh", "fit": 1}, "method": "One abrupt interface between two stoichiometric slabs in vacuum, at 0 K, with the film strained to the substrate. Indices are on the axes of each space group's standard setting. Each crystal was relaxed beforehand in r²SCAN+rVV10 in VASP. The learned potential PET-MAD ranked its faces and endings, and with D3 chose the arrangement, and but for magnetic metals and some other magnets set the film's thinning and inner displacements and each slab's far face, which DFT holds as they are. r²SCAN+rVV10 in our DFT code (PAW, 480 eV, dipole correction) relaxed up to 6 Å on each side of the interface, and the same atoms of each slab alone, for up to three pairs of endings. The values are those of the pair with the highest work of separation less the cost of its two cuts, which is the potential's less what the bare slabs gain in DFT. Band edges are those of the unstrained bulk crystals in HSE06, plus any spin–orbit shift from r²SCAN in VASP, lined up by the atoms' potentials in each slab's middle, and followed to the interface along any field there.", "check_against_measurements": {"summary": "The barriers were compared with published measurements on 249 pairs, whatever face was measured and with a pair's two barriers related by its measured gap, and were 0.45 eV off for electrons and 0.53 for holes (root mean square), with the largest misses on wide gaps. Their differences between two substrates under one metal beat predicting none, though for electrons only narrowly without the gaps of over 5 eV, but those between two metals on one substrate didn't: they were 0.44 eV off against 0.38, though 70% of those measured at 0.2 eV or more had the right sign. The works were compared with those of 62 pairs, mostly from liquid drops on ceramics or glass and then raised by 28% (the median by which the solid metals' calculated surface energies exceed their liquids' measured surface tensions), and were 0.76 J/m² too high on average, most of all on nitrides, SiC and diamond, and their differences were worse than predicting none (1.04 against 0.54 J/m²). The dipole is unchecked. Where two metals' barriers were calculated to differ by 0.65 eV or more, the measured difference was typically a third of that, so a ranking of metals is the calculation's, and may not hold in real contacts. The 25 electron barriers that were calculated at 0.6 eV or less, with 1.5 eV or more for holes, were 0.5 eV too low on average. About a fifth of the library was added after this comparison: most of its magnets, ordered alloys and semimetals, every crystal of over 24 atoms, and those with Pr, Nd or a noble gas. Eleven electron barriers with those metals, seven of them Cr's, were then 0.77 eV off, or 0.43 without Cr on BN, which was 2.2 eV too low. Three more were stopped unfinished.", "properties": {"electron barrier": {"bar": "missed, with an error in a change of substrate of 0.63 eV, against a bar of 0.40 and 1.31 for predicting no change", "least_change_taken_as_resolved": "0.65 eV"}, "hole barrier": {"bar": "missed, with an error in a change of substrate of 0.80 eV, against a bar of 0.40 and 1.71 for predicting no change", "least_change_taken_as_resolved": "0.8 eV"}}, "failed": {"a barrier's change between two metals on one substrate": "an error of 0.44 eV, against a bar of 0.40 and 0.38 for predicting no change", "work of separation": "an error in a change of 1.04 J/m², against a bar of 0.45 and 0.54 for predicting no change"}}, "known_limit": "Against measurements of liquid metals on crystals with a gap, this method's works of separation did worse than predicting no change. They are those of ideal, clean faces, and can be many times the measured ones, above all on diamond, SiC and nitrides.", "warnings": ["Nothing tests how far the two crystals would react in time, or whether this interface could be grown. Other faces, endings or oxygen contents can give very different values."], "caution": "Some of these results are doubtful; see the notes after them.", "substrate": {"formula": "InPO4", "space_group": "Cmcm", "lattice_lengths_A": [5.329, 7.944, 6.783], "face": "(112)", "cells_in_the_ending": 1, "outer_planes_before_relaxing": "O, O₂ at 1.0 Å, PO at 1.3 Å, In₂ at 1.7 Å", "on_the_relaxed_bare_face": "each element's outermost atom lies at a depth of 0.0 Å for O, 0.9 Å for P and 1.5 Å for In", "hse06_gap_eV": 4.53, "r2scan_rvv10_gap_without_spin_orbit_coupling_eV": 3.34, "spin_orbit_coupling_included": true, "bare_ionisation_energy_eV": 9.23, "bare_electron_affinity_eV": 4.7}, "film": {"formula": "Rh", "space_group": "Fm-3m", "lattice_lengths_A": [3.795, 3.795, 3.795], "face": "(110)", "cells_in_the_ending": 1, "outer_planes_before_relaxing": "Rh, Rh at 1.3 Å, Rh at 2.7 Å", "note": "The lattice lengths are the unstrained crystal's, and the bare levels the strained film's.", "bare_work_function_eV": 4.47}, "fit": "5 cells of Rh(110) on 1 of InPO₄(112), with [1-12] along [1-10], in 53.3 Å² and 129 atoms; the film is strained by +4.5% and +0.3% in the plane and −0.9% along its normal", "values": {"electron_barrier_eV": 1.39, "hole_barrier_eV": 3.14, "work_of_separation_J_per_m2": 1.53, "shortest_distance_across_A": 2.08, "interface_dipole_eV": -1.63}, "standard_errors": {}, "definitions": {"electron_barrier_eV": "The substrate's conduction edge less the Fermi level.", "hole_barrier_eV": "The Fermi level less the substrate's valence edge.", "work_of_separation_J_per_m2": "The energy to part the interface into two relaxed slabs, with the film still strained.", "shortest_distance_across_A": "The shortest distance between an atom of the substrate and one of the film.", "interface_dipole_eV": "How far joining raises the film's levels against the substrate's, from where a common vacuum level puts them."}, "search": ["the learned potential PET-MAD, with D3's dispersion, relaxed 32 placings, and has a work of separation of 1.42 J/m² for this one", "InPO₄ ends, before relaxing and in one cell of its face, in O, O₂ at 1.0 Å, PO at 1.3 Å, In₂ at 1.7 Å"], "other_endings": [], "bonding": "shortest distance across 2.08 Å (Rh–O, the film's atom first); contacts within 1.17 times their covalent radii and 0.7 Å of both atoms' shortest: Rh–O 9.4 per nm² at 2.08–2.19 Å, Rh–In 5.6 per nm² at 2.66–2.92 Å", "structure": {"cell_A": [[4.783, 0.0, 0.0], [1.154, 11.152, 0.0], [0.0, 0.0, 43.2]], "symbols": "O O O P O In In O P O O O O O O P O In In O P O O O O O O P O In In O P O O O O O O P O In In O P O O O O O O P O In In O P O O O O O O P O In In O P O O O O O O P O In In O P O O O Rh Rh Rh Rh Rh Rh Rh Rh Rh Rh Rh Rh Rh Rh Rh Rh Rh Rh Rh Rh Rh Rh Rh Rh Rh Rh Rh Rh Rh Rh Rh Rh Rh Rh Rh Rh Rh Rh Rh Rh Rh Rh Rh Rh Rh", "substrate_atoms": 84, "positions_from_the_learned_potential_A": [[3.83, 5.9, 6.56], [5.57, 7.84, 6.51], [3.45, 2.32, 7.12], [4.38, 7.2, 7.25], [5.49, 11.11, 7.15], [4.03, 4.19, 7.72], [1.67, 9.38, 7.65], [3.39, 8.35, 7.42], [3.59, 1.03, 7.99], [4.91, 6.69, 8.6], [2.21, 0.46, 8.38], [1.13, 3.88, 8.56], [4.33, 1.46, 9.26], [3.2, 4.53, 9.66], [1.63, 9.83, 9.76], [1.7, 4.12, 9.96], [2.47, 7.53, 10.04], [1.2, 0.74, 10.26], [4.14, 6.34, 10.47], [1.09, 5.21, 10.8], [1.76, 8.63, 10.79], [1.69, 2.83, 10.83], [5.1, 8.19, 11.16], [2.85, 0.17, 11.38], [2.43, 9.13, 12.05], [0.18, 1.05, 12.34], [3.54, 6.42, 12.5], [3.5, 0.62, 12.67], [4.24, 4.05, 12.69], [4.12, 8.48, 13.06], [1.15, 2.9, 13.06], [2.85, 1.75, 13.43], [3.59, 5.18, 13.45], [4.7, 10.53, 13.63], [2.12, 4.74, 13.78], [1.04, 7.82, 14.08], [4.24, 5.62, 14.74], [3.15, 8.69, 15.03], [0.57, 2.91, 15.19], [1.69, 8.26, 15.37], [1.27, 0.54, 15.38], [1.15, 4.96, 15.75], [4.12, 10.54, 15.75], [1.04, 9.39, 16.12], [0.62, 1.67, 16.14], [1.73, 7.02, 16.32], [3.94, 1.23, 16.48], [2.85, 4.31, 16.77], [1.27, 2.11, 17.43], [4.97, 5.18, 17.72], [3.54, 10.55, 17.88], [3.5, 4.74, 18.06], [4.24, 8.17, 18.08], [2.97, 1.45, 18.45], [1.15, 7.03, 18.45], [2.85, 5.88, 18.82], [3.59, 9.31, 18.83], [3.55, 3.5, 19.01], [2.12, 8.87, 19.17], [4.66, 0.79, 19.46], [4.22, 9.74, 20.14], [1.99, 1.72, 20.4], [5.4, 7.09, 20.68], [0.54, 1.27, 20.74], [1.25, 4.71, 20.83], [1.19, 9.17, 21.1], [3.01, 3.63, 21.07], [4.64, 2.39, 21.49], [0.63, 5.84, 21.64], [0.58, 0.03, 21.72], [3.94, 5.43, 21.99], [2.81, 8.41, 22.19], [1.29, 6.18, 22.97], [4.94, 9.4, 23.05], [2.5, 3.48, 23.14], [3.53, 8.85, 23.42], [2.92, 0.97, 23.21], [3.02, 5.6, 24.04], [4.7, 0.05, 23.83], [2.76, 9.93, 24.21], [2.37, 2.18, 23.93], [3.77, 7.66, 24.38], [0.86, 1.98, 24.22], [3.12, 2.33, 25.27], [1.45, 6.13, 36.69], [2.16, 8.37, 35.52], [4.55, 8.37, 34.17], [2.15, 8.37, 32.81], [1.44, 6.14, 31.52], [2.17, 8.38, 30.2], [1.42, 6.15, 28.88], [2.13, 8.34, 27.54], [1.36, 6.15, 26.32], [4.55, 8.36, 36.69], [5.26, 10.6, 35.52], [2.87, 10.6, 34.17], [5.25, 10.6, 32.81], [4.54, 8.37, 31.52], [5.27, 10.61, 30.2], [4.56, 8.41, 28.86], [5.28, 10.56, 27.51], [4.57, 8.31, 26.31], [2.87, 10.59, 36.69], [2.42, 1.67, 35.52], [4.81, 1.68, 34.17], [2.41, 1.68, 32.81], [2.86, 10.6, 31.52], [2.43, 1.67, 30.18], [2.88, 10.59, 28.82], [2.35, 1.67, 27.56], [2.92, 10.49, 26.3], [4.81, 1.67, 36.69], [0.74, 3.9, 35.52], [3.13, 3.91, 34.17], [0.73, 3.91, 32.81], [4.81, 1.67, 31.52], [0.73, 3.89, 30.2], [4.8, 1.69, 28.8], [0.75, 3.91, 27.54], [4.93, 1.55, 26.22], [3.13, 3.9, 36.69], [3.84, 6.13, 35.52], [1.45, 6.14, 34.17], [3.83, 6.14, 32.81], [3.13, 3.91, 31.52], [3.83, 6.14, 30.21], [3.15, 3.89, 28.86], [3.79, 6.17, 27.55], [3.1, 4.14, 26.27]], "relaxed_positions_A": [[3.83, 5.9, 6.56], [5.57, 7.84, 6.51], [3.45, 2.32, 7.12], [4.38, 7.2, 7.25], [5.49, 11.11, 7.15], [4.03, 4.19, 7.72], [1.67, 9.38, 7.65], [3.39, 8.35, 7.42], [3.59, 1.03, 7.99], [4.91, 6.69, 8.6], [2.21, 0.46, 8.38], [1.13, 3.88, 8.56], [4.33, 1.46, 9.26], [3.2, 4.53, 9.66], [1.63, 9.83, 9.76], [1.7, 4.12, 9.96], [2.47, 7.53, 10.04], [1.2, 0.74, 10.26], [4.14, 6.34, 10.47], [1.09, 5.21, 10.8], [1.76, 8.63, 10.79], [1.69, 2.83, 10.83], [5.1, 8.19, 11.16], [2.85, 0.17, 11.38], [2.43, 9.13, 12.05], [0.18, 1.05, 12.34], [3.54, 6.42, 12.5], [3.5, 0.62, 12.67], [4.24, 4.05, 12.69], [4.12, 8.48, 13.06], [1.15, 2.9, 13.06], [2.85, 1.75, 13.43], [3.59, 5.18, 13.45], [4.7, 10.53, 13.63], [2.12, 4.74, 13.78], [1.04, 7.82, 14.08], [4.24, 5.62, 14.74], [3.15, 8.69, 15.03], [0.57, 2.91, 15.19], [1.69, 8.26, 15.37], [1.27, 0.54, 15.38], [1.15, 4.96, 15.75], [4.12, 10.54, 15.75], [1.04, 9.39, 16.12], [0.62, 1.67, 16.14], [1.73, 7.02, 16.32], [3.94, 1.23, 16.48], [2.85, 4.31, 16.77], [1.27, 2.11, 17.43], [4.97, 5.18, 17.72], [3.54, 10.55, 17.88], [3.5, 4.74, 18.06], [4.24, 8.17, 18.08], [2.97, 1.45, 18.45], [1.15, 7.03, 18.45], [2.85, 5.88, 18.82], [3.59, 9.31, 18.83], [3.55, 3.5, 19.01], [2.12, 8.87, 19.17], [4.66, 0.79, 19.46], [4.23, 9.74, 20.14], [2.0, 1.7, 20.39], [5.41, 7.08, 20.66], [0.54, 1.25, 20.75], [1.26, 4.7, 20.8], [1.18, 9.16, 21.12], [3.01, 3.6, 21.08], [4.65, 2.39, 21.49], [0.64, 5.82, 21.61], [0.58, 0.02, 21.72], [3.95, 5.41, 21.95], [2.8, 8.4, 22.19], [1.3, 6.17, 22.94], [4.92, 9.41, 23.05], [2.48, 3.45, 23.12], [3.53, 8.84, 23.44], [2.91, 0.96, 23.21], [3.04, 5.56, 24.02], [4.67, 0.04, 23.88], [2.74, 9.92, 24.23], [2.34, 2.16, 23.93], [3.77, 7.64, 24.38], [0.84, 1.97, 24.23], [3.08, 2.32, 25.28], [1.42, 6.1, 36.7], [2.13, 8.34, 35.53], [4.52, 8.34, 34.18], [2.13, 8.34, 32.82], [1.42, 6.11, 31.54], [2.13, 8.35, 30.24], [1.4, 6.13, 28.91], [2.11, 8.33, 27.58], [1.37, 6.12, 26.36], [4.52, 8.33, 36.7], [5.23, 10.57, 35.53], [2.84, 10.57, 34.18], [5.23, 10.57, 32.82], [4.52, 8.34, 31.54], [5.24, 10.58, 30.22], [4.52, 8.38, 28.89], [5.23, 10.54, 27.53], [4.53, 8.24, 26.34], [2.84, 10.57, 36.7], [2.39, 1.65, 35.53], [4.79, 1.65, 34.18], [2.39, 1.65, 32.82], [2.84, 10.57, 31.54], [2.42, 1.64, 30.21], [2.84, 10.56, 28.84], [2.32, 1.63, 27.57], [2.88, 10.45, 26.31], [4.79, 1.64, 36.7], [0.71, 3.88, 35.53], [3.11, 3.88, 34.18], [0.71, 3.88, 32.82], [4.78, 1.65, 31.54], [0.71, 3.87, 30.22], [4.77, 1.67, 28.83], [0.71, 3.88, 27.57], [4.9, 1.57, 26.24], [3.11, 3.87, 36.7], [3.81, 6.11, 35.53], [1.42, 6.11, 34.18], [3.81, 6.11, 32.82], [3.1, 3.88, 31.54], [3.81, 6.1, 30.24], [3.12, 3.86, 28.89], [3.79, 6.12, 27.6], [3.1, 4.15, 26.28]], "largest_force_eV_per_A": 0.055}, "notes_on_the_results": {"warnings": ["Alone, the slab of InPO₄ has rearranged, moving an atom of O by 1.8 Å. Its bare levels are that slab's, and the work is measured against it."]}, "run_times": ["structure search with the learned potential PET-MAD and D3 (129 atoms): 326 s on 16 vCPUs (Intel Xeon).", "r²SCAN+rVV10 potentials and edges of a bulk crystal in our DFT code (12 atoms): 8 s on 16 vCPUs (AMD EPYC).", "HSE06 band edges of a bulk crystal in our DFT code (12 atoms): 18 s on 16 vCPUs (AMD EPYC).", "r²SCAN+rVV10 relaxation of a slab in our DFT code, 3 runs (45 to 129 atoms): 65 to 406 s each on 16 vCPUs (AMD EPYC, Intel Xeon).", "r²SCAN+rVV10 single point of a slab in our DFT code (129 atoms): 172 s on 60 vCPUs (Intel Xeon).", "r²SCAN+rVV10 single point of a slab in our DFT code, 2 runs (45 to 84 atoms): 82 to 90 s each on 16 vCPUs (AMD EPYC)."]}